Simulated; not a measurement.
{"formula": "RaSbO2Br", "space_group": "Cmcm", "property": "effective masses", "method": {"name": "r²SCAN without spin–orbit coupling or phonons, as the bare bands' conductivity masses, averaged over each edge's carriers at 300 K", "program": "The DFT code and BoltzTraP2 26.3.1"}, "notes": ["A carrier's mass is the harmonic mean over directions.", "The distance to the next band is the least at one k-point, among the states within 0.1 eV of the edge.", "Spin–orbit coupling on its heavy atoms can change the masses markedly.", "Coordinates of k are in the reciprocal axes of the conventional cell.", "The remaining notes are on the crystal's structure and ground state.", "Nearly all the compounds of Ra from which the hull is built are copies of like elements' compounds, so a missing competing phase is likelier than usual.", "The gap in r²SCAN is typically 20 to 30% too narrow, by our tests."], "caution": "Some of these results are doubtful; see the notes after them.", "values": {"electron_mass_mₑ": 0.8, "electron_masses_by_direction_mₑ": {"along c": 0.5, "along a": 0.9, "along b": 1.5}, "electron_density_of_states_mass_mₑ": 1.3, "effective_density_of_conduction_states_at_300_K_per_cm3": 3.8e+19, "conduction_bottom_at": "near k = (0.35, 0.02, 0)", "distance_to_the_next_conduction_band_eV": 1.1, "hole_mass_mₑ": 3.2, "hole_masses_by_direction_mₑ": {"along a": 2.1, "along c": 2.3, "along b": 23}, "hole_density_of_states_mass_mₑ": 5.3, "effective_density_of_valence_states_at_300_K_per_cm3": 3e+20, "valence_top_at": "near k = (0.44, 0, 0)", "distance_to_the_next_valence_band_eV": 1.26}, "structure": {"cell": {"a": 6.065, "b": 14.055, "c": 5.615}, "sites": [["Ra", "4c", 0, 0.1209, 0.25], ["Sb", "4c", 0, 0.4372, 0.25], ["O", "8e", 0.2895, 0, 0], ["Br", "4c", 0, 0.7474, 0.25]], "relaxed_in": "r²SCAN", "starting_structure": "a guess, made by putting other elements into another crystal's structure, with its cell estimated from like compounds, by learned potentials and a fit to DFT's volumes"}, "ground_state": {"method": "r²SCAN", "program": "dft", "energy_above_hull_meV_per_atom": 0, "magnetic_order": "none"}, "notes_on_the_results": {"on_the_method": {"known_error": "We have no test on bands as narrow as its holes', whose masses depend strongly on the functional, and whose real carriers often hop as small polarons, while in our tests the electrons' masses of 12 semiconductors were 8% off HSE06's."}}, "run_times": {"this_property": ["r²SCAN single point with band energies, 2 runs (10 atoms, 48 k-points): 15 s (bands at 1 k-point) and 37 s (bands at 50 k-points) on 4 vCPUs (Intel Xeon).", "r²SCAN single point with band energies, 4 runs (10 atoms, 48 k-points): from 19 s (bands at 212 k-points) to 34 s (bands at 320 k-points) on 16 vCPUs (Intel Xeon), summing to 1.8 min.", "BoltzTraP2, band interpolation and Boltzmann transport (10 atoms, 2 bands, 434 irreducible k-points): 3 s on 4 vCPUs (Intel Xeon).", "Together these used 32 vCPU-minutes."]}}